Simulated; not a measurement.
{"subject": "a clean grain boundary", "material": "Si (diamond)", "boundary": "Σ11 (441)/(-2-25)[1-10] asymmetric tilt boundary", "method": "Plane-wave PAW DFT in our DFT code, at 0 K, without vibrations or spin–orbit coupling. The cell is a periodic bicrystal of 150 atoms, with two equivalent boundaries about 18 Å apart. r²SCAN relaxed its atoms (to 0.01 eV/Å, from a shaken start in place of the program's test for saddles) and its third vector, with the other two held at r²SCAN's bulk lattice. The boundary's energy is the bicrystal's excess over the perfect crystal, on the same k-points in the plane. The work of separation is the energy to part one boundary into two faces in 2 times its repeat, so it has no plastic work and no larger reconstruction. The faces are as the cut leaves them, and may keep part of the boundary. They may also be rough, or rebuild within that repeat as they relax. r²SCAN relaxed the faces on a coarser mesh, and their energy is on one as fine as the bicrystal's. Wherever its k-points in the plane aren't the bicrystal's, the work counts from a further single point of the bicrystal on them. The values in HSE06 and PBEsol are single points on r²SCAN's structures, scaled evenly to each method's own bulk volume. The bicrystal's mesh has 6 k-points (5 in HSE06), a Gaussian smearing of 0.01 eV is extrapolated to none, and the smooth cutoff's middle is 450 eV in r²SCAN, 300 eV in HSE06 and 450 eV in PBEsol. The search for lower electronic states was on for these energies.", "search": "Potentials only proposed the structures. 2,444 trials, many with annealing, varied the grains' slide and the boundary's number of atoms, in one coincidence cell alone. Most ran on Tersoff's and Kumagai's potentials for silicon, scaled to this lattice, and the learned potential PET-MAD ranked the best. The first two searches, which were independent, ended on the same energy. r²SCAN relaxed 3 candidates, and this is the lowest that ended soundly, or the simplest within 0.003 J/m² plus 0.7% of it. The cut is the weaker in r²SCAN of the two weakest that the potential found in 762 trials, in the boundary's own repeat and a larger one. It tried flat and wavy cuts, and others from annealing which side each atom goes to, on a fitted count of broken bonds.", "lab_check": "Our energies of semiconductors' boundaries have no lab check, as we found no usable measurement in Si or Ge.", "our_tests": "These are of samples from all our crystals. Of 62 boundaries searched again, about three times as long and from other seeds, 4 fell by 3 to 5% in energy and no other by over 1%. In 30, grains 1.7 times as thick changed the energy by 1.3% on average (at most 6.5%), and the excess volume by 0.03 Å (10% of its mean). Relaxing 13 again, with no symmetry and the program's own tolerances and test for saddles, left 12 within 0.5%, while one grain of the other transformed. On six, VASP's r²SCAN was within 3% of our DFT code's in the work of separation, and in the energy within 4%, or 0.003 J/m² for a twin of 0.02.", "doubts": ["Its work of separation is an upper bound, as a larger repeat or a further search may find a weaker cut."], "geometry": {"disorientation_deg": 50.5, "lower_grain's_directions": {"x": "[1-10]", "y": "[11-8]"}, "r²SCAN_lattice_constants_A": [5.444, 5.444, 5.444], "in_series": ["the misorientation of the (113) twin, on other planes through [1-10], at 54.7° (the plane's inclination to (113))"]}, "boundary_energy_J_m2": {"r²SCAN": 0.73, "HSE06": 0.717, "PBEsol": 0.61}, "work_of_separation_J_m2": {"r²SCAN": 2.42, "HSE06": 2.44, "PBEsol": 2.28}, "agreement": "The methods agree on the sign of the boundary's energy, and span 16% of r²SCAN's value. The methods agree on the sign of the work of separation, and span 7% of r²SCAN's value.", "r²SCAN_plain_faces": {"about": "r²SCAN relaxed the perfect crystal's slab, 14 Å thick or more and in its smallest repeat, at the flat cut on this plane that the potential found weakest. Where the grains' planes differ, it's the mean of their two slabs. They weren't rebuilt, and here lie well above the faces that the boundary's own cut leaves. The work to those faces is the work of that cleaving less the boundary's energy.", "work_of_cleaving_the_perfect_crystal_J_m2": 3.45, "work_of_separation_to_those_faces_J_m2": 2.72}, "r²SCAN_form": {"about": "A bond joins atoms within 2.95 Å. An atom is disturbed if its nearest shells, of twelve or more atoms, lie, as a root mean square, over a tenth of the shortest bond from their places in either grain. A hole's radius is the distance from its middle to the nearest nucleus. Counts are for one boundary.", "excess_volume_A3_per_A2": 0.06, "repeat_in_coincidence_cells": 1, "repeat's_area_A2": 85.1, "the_boundary's_plane_is": "no mirror or glide plane", "disturbed_atoms_per_nm2": 45.8, "net_bonds_missing_per_nm2": 0.0, "bonds_cut_in_separation_per_nm2": 11.7, "shortest_distances_A": {"bicrystal": {"Si–Si": 2.29}, "bulk": {"Si–Si": 2.36}}, "roomiest_hole's_radius_A": {"bicrystal": 2.67, "bulk": 2.36}}, "r²SCAN_sites": {"about": "The 12 most disturbed of the boundary's unlike sites, and then the bulk's.", "columns": ["element", "height_over_the_boundary_A", "in_each_repeat", "bonds", "shortest_bond_A", "mean_bond_A", "voronoi_volume_A3"], "rows": [["Si", -0.01, 1, 4, 2.3, 2.35, 20.0], ["Si", -0.44, 1, 4, 2.33, 2.38, 20.0], ["Si", 0.21, 1, 4, 2.35, 2.37, 20.9], ["Si", -1.37, 1, 4, 2.3, 2.39, 20.1], ["Si", 0.18, 1, 4, 2.33, 2.41, 21.4], ["Si", 1.42, 1, 4, 2.33, 2.37, 20.6], ["Si", 1.04, 1, 4, 2.35, 2.37, 20.8], ["Si", 0.25, 1, 4, 2.33, 2.37, 20.1], ["Si", 0.53, 1, 4, 2.35, 2.37, 20.3], ["Si", -1.3, 1, 4, 2.3, 2.34, 19.2], ["Si", -1.26, 1, 4, 2.32, 2.38, 21.7], ["Si", 1.03, 1, 4, 2.32, 2.34, 20.3], ["Si", "bulk", null, 4, 2.36, 2.36, 20.2]]}, "band_edges_eV": {"about": "The bicrystal's levels are of its sampled k-points alone, which can miss their extremes by tenths of an eV, and a level within about 0.05 eV of an edge can't be told from it. The grains' edges are the perfect crystal's, aligned by the potentials at the atoms in their middles, and where the grains differ, the edge nearer to midgap is taken, and their offset alone narrows the cell's gap. A level beyond its edge, or a gap wider than the crystal's, comes from that sampling or the thin grains, and means only that no level was found in the gap there.", "r²SCAN": {"gap": 0.75, "the_perfect_crystal's_gap": 0.8, "highest_filled_level_over_the_valence_edge": -0.04, "lowest_empty_level_over_the_conduction_edge": -0.08}, "HSE06": {"gap": 1.17, "the_perfect_crystal's_gap": 1.14, "highest_filled_level_over_the_valence_edge": -0.03, "lowest_empty_level_over_the_conduction_edge": 0.01}, "PBEsol": {"gap": 0.49, "the_perfect_crystal's_gap": 0.5, "highest_filled_level_over_the_valence_edge": -0.05, "lowest_empty_level_over_the_conduction_edge": -0.05}}, "r²SCAN_other_forms": [{"repeat_in_coincidence_cells": 1, "boundary_energy_J_m2": 0.734, "excess_volume_A3_per_A2": -0.02}, {"repeat_in_coincidence_cells": 1, "boundary_energy_J_m2": 0.762, "excess_volume_A3_per_A2": 0.14}], "r²SCAN_structure": {"about": "The relaxed bicrystal, in Cartesian Å. One boundary lies at z = 17.83, and the other at about 0.", "cell": [[3.85, 0.0, 0.0], [0.0, 22.115, 0.0], [-1.725, 2.148, 35.669]], "atoms": ["Si 0.49 12.28 0.17", "Si 2.26 2.64 0.60", "Si 2.56 20.41 1.41", "Si 0.61 21.76 1.46", "Si 2.35 12.43 1.52", "Si 3.08 7.80 1.69", "Si 1.16 6.40 1.81", "Si 0.74 15.82 2.26", "Si 2.66 14.51 2.64", "Si 2.64 2.34 2.91", "Si 1.48 10.87 3.20", "Si 0.72 1.06 3.27", "Si 3.33 9.46 3.38", "Si 2.67 19.08 3.44", "Si 0.75 17.71 3.73", "Si 0.98 5.45 4.01", "Si 2.87 4.13 4.37", "Si 2.93 13.71 4.81", "Si 1.04 12.37 4.98", "Si 0.80 22.02 5.25", "Si 2.72 20.66 5.27", "Si 3.08 8.44 5.51", "Si 1.12 7.09 5.71", "Si 0.90 16.80 5.95", "Si 2.84 15.48 6.31", "Si 2.88 3.03 6.49", "Si 0.94 1.67 6.80", "Si 1.00 11.36 7.07", "Si 2.93 10.03 7.24", "Si 2.80 19.72 7.43", "Si 0.88 18.40 7.69", "Si 1.05 6.04 7.84", "Si 2.97 4.71 8.14", "Si 2.85 14.47 8.44", "Si 0.94 13.12 8.65", "Si 0.97 0.68 8.93", "Si 2.88 21.43 9.06", "Si 2.91 8.99 9.35", "Si 1.00 7.65 9.55", "Si 0.88 17.41 9.85", "Si 2.80 16.08 10.15", "Si 2.97 3.72 10.30", "Si 1.05 2.40 10.56", "Si 0.92 12.09 10.75", "Si 2.85 10.75 10.92", "Si 2.91 20.44 11.19", "Si 0.97 19.09 11.50", "Si 1.01 6.63 11.68", "Si 2.95 5.32 12.04", "Si 2.73 15.03 12.28", "Si 0.77 13.68 12.48", "Si 1.13 1.46 12.72", "Si 3.05 22.21 12.75", "Si 2.81 9.75 13.01", "Si 0.92 8.41 13.19", "Si 0.98 17.98 13.62", "Si 2.87 16.67 13.98", "Si 3.10 4.41 14.27", "Si 1.18 3.03 14.55", "Si 0.52 12.65 14.61", "Si 3.13 21.05 14.73", "Si 2.37 11.25 14.79", "Si 1.21 19.77 15.08", "Si 1.19 7.61 15.35", "Si -0.74 6.30 15.74", "Si 2.69 15.72 16.18", "Si 0.77 14.31 16.30", "Si 1.50 9.68 16.47", "Si -0.61 22.47 16.53", "Si 1.29 1.70 16.58", "Si 1.58 19.48 17.39", "Si -0.49 9.83 17.82", "Si 2.47 17.33 18.01", "Si -0.75 5.89 18.04", "Si -0.41 20.69 18.08", "Si 0.98 13.19 18.37", "Si 1.17 2.48 18.83", "Si 1.18 4.81 18.86", "Si -0.91 11.89 18.88", "Si -0.65 7.98 19.25", "Si 0.63 17.06 19.40", "Si -0.77 1.72 20.01", "Si 0.84 14.83 20.07", "Si -0.77 21.47 20.27", "Si 1.25 7.86 20.60", "Si 1.19 5.58 21.06", "Si -0.96 11.96 21.25", "Si 2.79 14.29 21.27", "Si 1.13 20.69 21.40", "Si 0.94 18.30 21.48", "Si -0.74 4.90 22.18", "Si -0.79 2.56 22.23", "Si 0.99 11.27 22.41", "Si 1.10 8.94 22.67", "Si -0.97 17.69 22.75", "Si -0.94 15.39 23.28", "Si 1.12 1.87 23.39", "Si 1.11 21.64 23.59", "Si -0.83 8.26 23.85", "Si -0.81 5.94 24.26", "Si 1.00 14.67 24.42", "Si 1.04 12.31 24.55", "Si -0.83 21.00 24.79", "Si -0.92 18.66 24.92", "Si 1.11 5.26 25.42", "Si 1.08 2.90 25.54", "Si -0.87 11.64 25.75", "Si -0.82 9.29 25.96", "Si 1.01 17.98 26.11", "Si 1.01 15.66 26.53", "Si -0.85 2.25 26.73", "Si -0.87 22.02 26.93", "Si 1.11 8.60 27.13", "Si 1.12 6.28 27.55", "Si -0.91 14.97 27.70", "Si -0.85 12.62 27.91", "Si 1.04 21.36 28.13", "Si 1.01 19.00 28.24", "Si -0.81 5.60 28.74", "Si -0.89 3.26 28.87", "Si 1.09 11.95 29.11", "Si 1.13 9.59 29.24", "Si -0.91 18.32 29.40", "Si -0.90 16.00 29.81", "Si 1.02 2.63 30.07", "Si 1.00 22.39 30.27", "Si -0.79 8.87 30.38", "Si -0.76 6.57 30.91", "Si 1.03 15.32 30.99", "Si 1.14 12.99 31.25", "Si -0.94 21.70 31.44", "Si -0.98 19.37 31.48", "Si 1.18 5.96 32.18", "Si 0.99 3.57 32.26", "Si -0.66 9.97 32.39", "Si -0.77 12.30 32.41", "Si 0.93 18.69 32.61", "Si 0.87 16.40 33.06", "Si -0.96 2.79 33.39", "Si 1.29 9.43 33.59", "Si -0.96 22.54 33.65", "Si 1.49 7.20 34.26", "Si -1.08 16.28 34.41", "Si -0.81 12.37 34.78", "Si 0.95 19.45 34.80", "Si 0.96 21.78 34.83", "Si 1.15 11.07 35.29", "Si -1.32 3.57 35.58", "Si -0.98 18.37 35.62", "Si -0.35 6.93 35.65"]}, "notes_on_the_results": {"doubts": ["In r²SCAN the cleaved cell is spin-polarised."]}, "run_times": ["search for the boundary's low forms, on Tersoff's potential for silicon (in LAMMPS) and the learned potential PET-MAD: 1,537 s on 16 vCPUs (AMD EPYC).", "search for the boundary's low forms, on Kumagai's potential for silicon (in LAMMPS) and the learned potential PET-MAD: 1,557 s on 16 vCPUs (AMD EPYC).", "r²SCAN relaxation of the bulk, in our DFT code (2 atoms): 4 s on 16 vCPUs (AMD EPYC).", "r²SCAN relaxation of one form of the boundary, with single points of it and of the perfect crystal, in our DFT code, 3 runs (150 to 152 atoms): 194 to 280 s each on 16 vCPUs (Intel Xeon).", "r²SCAN single points of the bicrystal and the perfect crystal, in our DFT code, 3 runs (150 to 152 atoms): 288 to 648 s each on 16 vCPUs (AMD EPYC, Intel Xeon, Intel Xeon 6975P-C).", "search for the weakest cut, on the learned potential PET-MAD, 2 runs (150 to 300 atoms): 129 to 357 s each on 16 vCPUs (AMD EPYC, Intel Xeon).", "r²SCAN relaxation and single point of the cleaved cell, in our DFT code, 2 runs (150 atoms): 1,043 to 2,469 s each on 32 vCPUs (Intel Xeon).", "search for the weakest cut, by annealing on broken bonds and then on the learned potential PET-MAD, 2 runs (150 to 300 atoms): 416 to 447 s each on 16 vCPUs (AMD EPYC, Intel Xeon).", "r²SCAN relaxation and single point of the cleaved cell, in our DFT code, 2 runs (300 atoms): 177 to 249 s each on one H100.", "r²SCAN single point of the bicrystal, on the k-points of its wider cleaved cell, in our DFT code (150 atoms): 12 s on one H100.", "HSE06 relaxation of the bulk, in our DFT code (2 atoms): 17 s on 16 vCPUs (AMD EPYC).", "HSE06 single points of the bicrystal and the perfect crystal, in our DFT code (150 atoms): 45 s on one H100.", "HSE06 single point of the cleaved cell, in our DFT code (300 atoms): 133 s on one H100.", "HSE06 single point of the bicrystal, on the k-points of its wider cleaved cell, in our DFT code (150 atoms): 29 s on one H100.", "PBEsol relaxation of the bulk, in our DFT code (2 atoms): 4 s on 16 vCPUs (AMD EPYC).", "PBEsol single points of the bicrystal and the perfect crystal, in our DFT code (150 atoms): 118 s on 16 vCPUs (AMD EPYC).", "PBEsol single point of the cleaved cell, in our DFT code (300 atoms): 36 s on one H100.", "PBEsol single point of the bicrystal, on the k-points of its wider cleaved cell, in our DFT code (150 atoms): 13 s on one H100.", "search for the perfect crystal's weakest flat cut, on the learned potential PET-MAD (60 atoms): 88 s on 8 vCPUs (AMD EPYC).", "r²SCAN relaxation and single point of the cleaved cell, in our DFT code, 2 runs (60 atoms): 77 to 377 s each on 16 vCPUs (AMD EPYC)."]}